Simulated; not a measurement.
{"formula": "In4Ge", "space_group": "C2/m", "property": "orbital make-up of the electronic states", "method": {"name": "r²SCAN, with Löwdin's projections of the states", "program": "our DFT code", "known_error": "In our tests on 61 crystals, our DFT code and VASP agreed within 0.05 eV on a centre and 1 point on a share nine times in ten, but another choice of orbitals often changes a share by 10 to 60% of itself, and typically moves a centre by 0.1 eV, or by 0.3 for an early metal's d and 0.7 for a metal's p."}, "notes": ["Our DFT code projects the states on free atoms' orbitals, made orthogonal by Löwdin's method, and our own script averages over energy, so counts and shares are approximate.", "A shell's centre is the mean energy of the middle 80% of its filled states, over all its element's atoms, and its marks are the means around their 10% and 90% points. Its count includes its share of the bonds, so a formally empty shell has one too.", "Energies are from the Fermi level, and states are counted down to −17 eV. A shell may have gaps between its marks, so its centre is a mean and needn't be a level. Weight in a distant band can pull a mark far out, and the centre too.", "Densities of states are of both spins, and are converged to about 5%, except beside narrow peaks and in dips. Those at the Fermi level are averaged over about 0.1 eV, so beside a steep edge they take in its tail.", "The rest of the states lies in shells that aren't named, such as most elements' outer s, or in no orbital, as between the atoms.", "These states are calculated without spin–orbit coupling, which would split In 5p."], "caution": "The crystal's structure or ground state is in some doubt; see the notes after the results.", "structure": {"cell": {"a": 5.563, "b": 3.271, "c": 13.84, "beta": 90.82}, "sites": [["In", "4i", 0.1638, 0.5, 0.6023], ["In", "4i", 0.3417, 0, 0.176], ["Ge", "2a", 0, 0, 0]], "relaxed_in": "r²SCAN", "starting_structure": "a guess, made by putting other elements into another crystal's structure, and relaxing or resizing it with learned potentials"}, "values": {"filled_shells": {"In 5s": {"electrons_per_atom": 1.3, "centre_eV": -4.7, "lower_mark_eV": -8.5, "upper_mark_eV": -1.1}, "In 5p": {"electrons_per_atom": 1.7, "centre_eV": -3.66, "lower_mark_eV": -8.5, "upper_mark_eV": -0.6}, "Ge 4s": {"electrons_per_atom": 1.7, "centre_eV": -7.46, "lower_mark_eV": -10.8, "upper_mark_eV": -2.2}, "Ge 4p": {"electrons_per_atom": 2.4, "centre_eV": -3.19, "lower_mark_eV": -8.2, "upper_mark_eV": -0.6}}, "states_at_the_fermi_level_per_eV_per_atom": 0.38, "mean_states_per_eV_per_atom_in_ranges_from_the_fermi_level": {"−1.5 to 0 eV": 0.44, "−0.3 to 0 eV": 0.4, "0 to 0.3 eV": 0.41, "0 to 1.5 eV": 0.45}, "shares_at_the_fermi_level_percent": {"In 5p": 51, "In 5s": 24, "Ge 4p": 18, "Ge 4s": 4, "the rest": 3}, "states_at_the_fermi_level_per_eV_per_atom_of_its_element": {"In 5s": 0.12, "In 5p": 0.24, "Ge 4s": 0.069, "Ge 4p": 0.34}}, "ground_state": {"method": "r²SCAN", "program": "our DFT code", "energy_above_hull_meV_per_atom": 129, "magnetic_order": "none"}, "notes_on_the_results": {"notes": ["Within 1.5 eV of the Fermi level the density of states, per eV and atom and averaged over about 0.1 eV, is highest (0.51) at +1.25 eV. Within 1.5 eV of the Fermi level it is lowest (0.38) at the Fermi level.", "The remaining notes are on the crystal's structure and ground state.", "The crystal's relaxation moved far from the starting structure.", "Started from a learned potential's guess instead, DFT relaxes the crystal into another form, with space group C2/m and 25.28 Å³ per atom, which is 40 meV per atom lower, and which the energy above the hull doesn't count."]}, "run_times": {"this_property": ["Our DFT code, r²SCAN single point with density of states (5 atoms, 507 k-points, 2,645-point k-mesh for the density of states): 21 s on 16 vCPUs (AMD EPYC)."]}}